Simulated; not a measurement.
{"step": "CH3C(CH)OH* → CH3C(C)OH* + H*", "face": "Ir(211)", "method": "r²SCAN+rVV10 single points in two plane-wave PAW programs, our DFT code and VASP 6.6.1 (at 600 eV, mostly on its GW or hard potentials, with real-space projectors and from a rough start in RPBE), on a saddle and the minima on its two sides, as rev-vdW-DF2 made them from a learned potential's path. They share the slab of 72 atoms, the k-mesh and the smearing. Both values are without spin, so that they can be compared. rev-vdW-DF2 found no moment at the saddle, though r²SCAN may have a lower, magnetic state. The minima needn't be the lowest states of the reactants and products, and a star marks what is adsorbed. This tests the programs, and says nothing of the functional's own error.", "bonded": {"before": "C to 2 Ir; C to 1 Ir", "top": "C to 3 Ir; H to 1 Ir; C to 1 Ir", "after": "C to 3 Ir; H to 1 Ir; C to 1 Ir"}, "top_above_the_minimum_before_it_eV": {"our DFT code": 0.687, "VASP": 0.687, "difference": "0.000 eV, 0.0% of their mean size"}, "top_above_the_minimum_after_it_eV": {"our DFT code": 0.477, "VASP": 0.477, "difference": "0.000 eV, 0.0% of their mean size"}, "run_times": ["r²SCAN+rVV10 single point on a slab in our DFT code, with a search for lower electronic states, 3 runs (81 atoms): 201 to 344 s each on 16 vCPUs (AMD EPYC, Intel Xeon)."]}